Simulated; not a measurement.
{"formula": "Ba2Cu3F12", "space_group": "P-1", "property": "orbital make-up of the electronic states", "method": {"name": "r²SCAN, with Löwdin's projections of the states", "program": "our DFT code", "known_error": "In our tests on 61 crystals, our DFT code and VASP agreed within 0.05 eV on a centre and 1 point on a share nine times in ten, but another choice of orbitals often changes a share by 10 to 60% of itself, and typically moves a centre by 0.1 eV, or by 0.3 for an early metal's d and 0.7 for a metal's p."}, "notes": ["Our DFT code projects the states on free atoms' orbitals, made orthogonal by Löwdin's method, and our own script averages over energy, so counts and shares are approximate.", "A shell's centre is the mean energy of the middle 80% of its filled states, over all its element's atoms, and its marks are the means around their 10% and 90% points. Its count includes its share of the bonds, so a formally empty shell has one too.", "What a shell has below the lowest energy that is counted, as in the 2s bands of N, O and F, is left out, so its count can be short.", "Energies are from the valence-band top, and states are counted down to −12 eV, or −17 for Ba 5p. A shell may have gaps between its marks, so its centre is a mean and needn't be a level. Weight in a distant band can pull a mark far out, and the centre too.", "The shares of the highest filled and the lowest empty state are means over any states that are degenerate with them. Those within 0.3 eV can differ, since a flatter band nearby can outweigh that state.", "The rest of the states lies in shells that aren't named, such as most elements' outer s, or in no orbital, as between the atoms. Most metals' empty p shells aren't projected on, so their neighbours' counts and shares take in part of that weight.", "The empty d shell of Ba is projected on for the shares, and not for the counts.", "The d shell of Ba is wide enough to take in part of the neighbours' states, so its weight in the filled states can be too high.", "These states are calculated without spin–orbit coupling, which would split Ba 5p.", "The remaining notes are on the crystal's structure and ground state.", "r²SCAN can choose the wrong magnetic order, or give one to a crystal that really has none."], "caution": "The crystal's structure or ground state is in some doubt; see the notes after the results.", "structure": {"cell": {"a": 5.268, "b": 6.831, "c": 7.389, "alpha": 64.28, "beta": 71.01, "gamma": 73.35}, "sites": [["Ba", "2i", 0.2093, 0.2943, 0.2581], ["Cu", "1a", 0, 0, 0], ["Cu", "2i", 0.44, 0.7227, 0.337], ["F", "2i", 0.0503, 0.7179, 1.0001], ["F", "2i", 0.1066, 0.8861, 0.2586], ["F", "2i", 0.254, 0.4637, 0.5418], ["F", "2i", 0.3771, 0.0311, 0.8401], ["F", "2i", 0.3206, 0.8453, 0.5389], ["F", "2i", 0.4686, 0.4074, 0.8554]], "relaxed_in": "r²SCAN", "starting_structure": "a guess, made by putting other elements into another crystal's structure, and relaxing or resizing it with learned potentials"}, "values": {"filled_shells": {"Ba 5p": {"electrons_per_atom": 6.0, "centre_eV": -10.21, "lower_mark_eV": -10.3, "upper_mark_eV": -9.3}, "Cu 3d": {"electrons_per_atom": 8.8, "centre_eV": -3.73, "lower_mark_eV": -6.1, "upper_mark_eV": -1.6}, "F 2p": {"electrons_per_atom": 5.7, "centre_eV": -3.46, "lower_mark_eV": -5.8, "upper_mark_eV": -1.8}}, "shares_within_0.3_eV_of_the_valence_band_top_percent": {"Cu 3d": 69, "F 2p": 27, "the rest": 4}, "shares_within_0.3_eV_of_the_conduction_band_bottom_percent": {"Cu 3d": 64, "F 2p": 33, "the rest": 2}, "shares_of_the_highest_filled_state_percent": {"Cu 3d": 67, "F 2p": 29, "the rest": 3}, "shares_of_the_lowest_empty_state_percent": {"Cu 3d": 66, "F 2p": 31, "the rest": 3}}, "ground_state": {"method": "r²SCAN", "program": "our DFT code", "energy_above_hull_meV_per_atom": 0, "magnetic_order": "antiferromagnetic"}, "notes_on_the_results": {"notes": ["The highest energy at which Ba 5p holds most of the states is −10.07 eV, and the next band begins 3.10 eV above that.", "The remaining notes are on the crystal's structure and ground state.", "Without a U, the gap in r²SCAN of a compound with moments on an open d shell can be several times too narrow."]}, "run_times": {"this_property": ["Our DFT code, r²SCAN single point with density of states, 2 runs (34 atoms, 80 k-points, 504-point k-mesh for the density of states, spin-polarised): 3.0 to 3.1 min each on 16 vCPUs (AMD EPYC).", "Of these, the runs added for the analysis of the shells (methods run: r²SCAN) used 50 vCPU-minutes.", "Of these, the runs added for the analysis of the band edges (methods run: r²SCAN) used 47 vCPU-minutes.", "A calculation may also rest on runs that weren't added for it."]}}